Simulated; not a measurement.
{"formula": "Pd5AlSe", "space_group": "P4/mmm", "property": "Bader charges", "method": {"name": "r²SCAN, with Bader's analysis of the density", "program": "our DFT code", "known_error": "In our tests on over 100 crystals, our DFT code's and VASP's mean charges of an element differed by 0.01 e in the median, and by about 0.3 e at most, in perchlorates, where our DFT code's match a calculation with all the electrons."}, "notes": ["Sites are numbered by element in the order of the structure's list, and are given only where an element's atoms differ by 0.05 e or more.", "A Bader charge is not an oxidation state: in a salt it's usually smaller, and in an alloy it also counts how the atoms share the space.", "Our own script averages the atoms' charges, and gives any maximum of the density on a bond between two like atoms of a non-metal or metalloid to those atoms.", "Electrons between the atoms, as in an electride, count as an atom's unless the density has a maximum there."], "structure": {"cell": {"a": 3.983, "c": 6.949}, "sites": [["Pd", "1a", 0, 0, 0], ["Pd", "4i", 0, 0.5, 0.2647], ["Al", "1c", 0.5, 0.5, 0], ["Se", "1b", 0, 0, 0.5]], "relaxed_in": "r²SCAN", "starting_structure": "a guess, made by putting other elements into another crystal's structure, and relaxing or resizing it with learned potentials"}, "values": {"mean_charges_e": {"Pd": -0.31, "Al": 1.79, "Se": -0.24}, "charges_of_unlike_sites_e": {"Pd1": -0.4, "Pd2": -0.29}, "mean_basin_volumes_Å3": {"Pd": 17.2, "Al": 7.1, "Se": 17.2}}, "ground_state": {"method": "r²SCAN", "program": "our DFT code", "energy_above_hull_meV_per_atom": 14, "magnetic_order": "none"}, "run_times": {"this_property": ["Our DFT code, r²SCAN single point with Bader charges (7 atoms, 810 k-points): 19 s on 4 vCPUs (AMD EPYC)."]}}